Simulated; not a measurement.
{"formula": "Ta9NbO25", "space_group": "I-4", "property": "phonon spectrum", "method": {"name": "harmonic phonons by finite displacements in r²SCAN", "program": "The DFT code for the forces and phonopy 4.13 for the dynamical matrices, with our own scripts for the force constants, their interpolation and the sums", "known_error": "In our tests of r²SCAN on insulators without moments, the highest optical frequency at Γ, without any longitudinal shift, was typically 1.3% from the measured one (91 crystals) and the entropy at 298 K 1.2% (62), with nine in ten within about 6 and 4%, but one soft polar mode was 30% too low. Those tests had phonopy's usual interpolation, and not this one, which hasn't been tested against measurement. It's least sure for the softest sound waves, which it can make too stiff or too soft, and so for the displacements, above all in layers, chains or molecules."}, "notes": ["The force constants are from frozen waves at 4 distinct wavevectors, on a superlattice that is at least 7 Å across.", "The LO–TO splitting is from Born charges and ε∞ found by perturbation theory with r²SCAN.", "On a superlattice under 10 Å across the displacements may be off by 5% or more, since it has few of the long waves on which they rest.", "The sums over the modes are given whether or not the crystal survives to each temperature, and leave out anharmonicity and thermal expansion.", "An instability between the calculated wavevectors could be missed, as could a weak one to a uniform strain.", "The Debye temperature is that of a Debye spectrum with the same mean frequency, and can lie far from the usual one, which rests on the sound waves.", "Wavevectors q are in the reciprocal axes of the conventional cell. After ≡ comes the shortest equivalent one.", "The values leave out spin–orbit coupling.", "The remaining notes are on the crystal's structure and ground state.", "In a wide-gap oxide of Ti, V, Nb, Ta, Mo or W, the gap in r²SCAN is typically 0 to 15% below the measured edge of absorption, by our tests."], "values": {"has_imaginary_modes": false, "highest_frequency_cm-1": 1059, "optical_frequencies_at_gamma_cm-1": [36, 58, 59, 59, 79, 82, 83, 83, 93, 100, 102, 102, 103, 114, 133, 133, 149, 152, 162, 162, 162, 172, 172, 177, 177, 180, 193, 193, 196, 202, 202, 221, 221, 226, 231, 231, 234, 237, 242, 249, 249, 250, 252, 260, 261, 261, 268, 269, 269, 274, 277, 282, 282, 288, 295, 302, 302, 319, 319, 343, 355, 355, 355, 362, 399, 400, 410, 410, 410, 442, 447, 449, 449, 465, 465, 473, 482, 512, 512, 524, 526, 549, 650, 650, 654, 656, 656, 665, 665, 669, 709, 709, 713, 835, 835, 895, 913, 949, 996, 1011, 1011, 1021], "frequencies_at_zone_boundary_cm-1": {"q = (1/2, 1/2, 0)": [30, 36, 43, 47, 50, 55, 57, 65, 70, 80, 93, 97, 100, 101, 101, 108, 112, 118, 130, 146, 147, 149, 165, 169, 172, 174, 181, 185, 188, 193, 195, 197, 203, 212, 214, 221, 224, 227, 229, 237, 237, 243, 244, 247, 251, 262, 264, 264, 268, 269, 271, 275, 279, 281, 284, 284, 293, 301, 306, 307, 316, 338, 341, 356, 366, 372, 388, 394, 397, 406, 413, 419, 433, 441, 460, 463, 469, 474, 481, 490, 513, 513, 525, 525, 549, 646, 648, 653, 657, 659, 662, 674, 684, 701, 718, 782, 821, 909, 922, 940, 989, 992, 1001, 1013, 1028], "q = (0, 0, 1) ≡ (1, 0, 0)": [30, 45, 45, 49, 53, 59, 61, 61, 74, 83, 83, 99, 99, 101, 101, 104, 114, 118, 132, 132, 143, 156, 156, 169, 174, 174, 180, 186, 190, 190, 197, 197, 199, 207, 215, 224, 224, 230, 230, 237, 243, 244, 244, 244, 249, 251, 266, 266, 266, 269, 272, 272, 281, 281, 286, 287, 287, 302, 303, 305, 318, 349, 349, 356, 356, 383, 383, 398, 400, 400, 415, 424, 435, 435, 442, 464, 466, 477, 477, 506, 515, 521, 524, 524, 549, 646, 648, 648, 657, 657, 661, 661, 709, 709, 711, 742, 867, 912, 912, 930, 994, 994, 1000, 1007, 1031], "q = (1/2, 0, 1/2)": [64, 71, 73, 75, 79, 90, 92, 96, 97, 100, 109, 130, 134, 137, 140, 142, 150, 152, 158, 162, 168, 169, 171, 181, 183, 188, 189, 192, 201, 204, 209, 215, 219, 222, 225, 231, 240, 245, 248, 253, 261, 264, 266, 269, 271, 273, 285, 288, 291, 299, 303, 312, 316, 326, 338, 339, 345, 346, 352, 354, 360, 363, 365, 374, 377, 378, 380, 384, 388, 394, 398, 398, 401, 408, 414, 416, 424, 444, 444, 476, 610, 616, 618, 622, 658, 659, 671, 675, 684, 687, 693, 700, 702, 709, 742, 845, 883, 898, 910, 936, 954, 973, 974, 980, 1059]}, "dispersion_cm-1": {"(ζ, 0, 0)": {"ζ = 0": [0, 0, 0, 36, 58, 59, 59, 79, 82, 83, 85, 93, 100, 102, 102, 103, 114, 133, 135, "…", 984, 996, 1011, 1012, 1021], "ζ = 1/2*": [25, 35, 36, 49, 50, 57, 61, 65, 68, 86, 89, 96, 99, 101, 102, "…", 988, 995, 1004, 1010, 1028], "ζ = 1": [30, 45, 45, 49, 53, 59, 61, 61, 74, 83, 83, 99, 99, 101, 101, 104, 114, 118, 132, 132, "…", 930, 994, 994, 1000, 1007, 1031]}, "(ζ, ζ, 0)": {"ζ = 0": [0, 0, 0, 36, 58, 59, 59, 79, 82, 83, 85, 93, 100, 102, 102, 103, 114, 133, 135, "…", 984, 996, 1011, 1012, 1021], "ζ = 1/4*": [20, 26, 35, 47, 51, 57, 59, 63, 68, 89, 91, 95, 100, 101, 102, "…", 986, 995, 1006, 1012, 1026], "ζ = 1/2": [30, 36, 43, 47, 50, 55, 57, 65, 70, 80, 93, 97, 100, 101, 101, "…", 989, 992, 1001, 1013, 1028]}, "(0, 0, ζ)": {"ζ = 0": [0, 0, 0, 46, 58, 59, 59, 79, 82, 83, 83, 93, 100, 102, 102, 107, 114, 133, 133, 149, 154, "…", 913, 949, 996, 1011, 1011, 1021], "ζ = 1/2*": [66, 70, 70, 79, 79, 86, 96, 96, 96, 109, 109, 112, 135, 139, 139, 144, 152, 157, 158, 158, 167, "…", 939, 954, 973, 973, 980, 1059], "ζ = 1": [30, 45, 45, 49, 53, 59, 61, 61, 74, 83, 83, 99, 99, 101, 101, 104, 114, 118, 132, 132, "…", 930, 994, 994, 1000, 1007, 1031]}}, "density_of_states": {"bin_width_cm-1": 100, "percent_of_modes": [8, 20, 23, 15, 10, 2, 9, 3, 2, 5, 2]}, "mean_frequency_cm-1": 372, "mean_frequency_by_element_cm-1": {"Ta": 188, "Nb": 273, "O": 442}, "debye_temperature_of_the_mean_frequency_K": 714, "widest_gap_cm-1": 8, "branch_groups": [{"branches": 80, "range_cm-1": [0, 506], "kinetic_energy_percent": {"O": 64, "Ta": 33}}, {"branches": 24, "range_cm-1": [512, 1013], "kinetic_energy_percent": {"O": 96}}, {"branches": 1, "range_cm-1": [1021, 1059], "kinetic_energy_percent": {"O": 98}}], "zero_point_energy_meV_per_atom": 69.2, "vibrational_free_energy_meV_per_atom": {"50 K": 69, "100 K": 67, "200 K": 58, "298 K": 41, "600 K": -47, "1000 K": -218}, "vibrational_entropy_J_per_K_mol_atoms": {"50 K": 1.4, "100 K": 5.1, "200 K": 13.3, "298 K": 20.1, "600 K": 34.8, "1000 K": 46.9}, "isochoric_heat_capacity_J_per_K_mol_atoms": {"50 K": 3.0, "100 K": 8.3, "200 K": 15.2, "298 K": 18.8, "600 K": 22.8, "1000 K": 24.1}, "isochoric_specific_heat_at_298_K_J_per_g_K": 0.31, "mean_on_site_force_constant_N_per_m": {"Ta": 531, "Nb": 709, "O": 245}, "rms_displacement_along_one_axis_at_298_K_Å": {"Ta": 0.057, "Nb": 0.073, "O": 0.09}, "rms_displacement_along_one_axis_at_0_K_Å": {"Ta": 0.026, "Nb": 0.035, "O": 0.059}, "rms_displacement_by_axis_at_298_K_Å": {"Ta": {"c": 0.056, "perpendicular to c": 0.058}, "Nb": {"c": 0.094, "perpendicular to c": 0.06}, "O": {"c": 0.094, "perpendicular to c": 0.088}}}, "structure": {"cell": {"a": 15.835, "c": 3.821}, "sites": [["Ta", "2a", 0, 0, 0], ["Ta", "8g", 0.1008, 0.22, 0.0051], ["Ta", "8g", 0.1207, 0.6795, 0.9912], ["Nb", "2c", 0, 0.5, 0.25], ["O", "2b", 0, 0, 0.5], ["O", "8g", 0.0129, 0.7217, 0.9999], ["O", "8g", 0.0507, 0.1157, 0.0031], ["O", "8g", 0.0598, 0.4221, 0.5085], ["O", "8g", 0.1124, 0.2517, 0.5048], ["O", "8g", 0.1497, 0.6606, 0.4936], ["O", "8g", 0.177, 0.7859, 0.9957]], "relaxed_in": "r²SCAN", "starting_structure": "a guess, made by putting other elements into another crystal's structure, and relaxing or resizing it with learned potentials"}, "ground_state": {"method": "r²SCAN", "program": "dft", "energy_above_hull_meV_per_atom": 0, "magnetic_order": "none"}, "notes_on_the_results": {"notes": ["For the interpolation, each force constant, apart from the dipoles' part, which is summed by Ewald's method, is shared among its pair's periodic images, with weights that fall as the seventh power of their distance, and the shares are then adjusted to meet Born and Huang's conditions of rotational invariance and zero stress. That leaves the modes at the superlattice's own wavevectors as they were calculated.", "The optical frequencies at Γ are without the shift of the longitudinal modes, which takes none above the highest.", "The zone's boundary is listed only where a wave doubles the cell. The softest mode there has 91% of its kinetic energy on Ta, and moves the atoms mostly along c. Ta moves furthest.", "The dispersion's lines are in the reciprocal axes of the conventional cell, and run from Γ up to the wave that doubles the primitive cell. A point with * is interpolated, which is least sure for the lowest branches, and can make a real mode imaginary, or an imaginary one real. At ζ = 0 the longitudinal modes have their shift for that direction. On a superlattice under 10 Å across, a low mode with * can be off by half or more, as one was in our test of HfVGe. Only the lowest and the highest modes are listed, and … stands for the rest."]}, "run_times": {"this_property": ["r²SCAN single point (35 atoms, 40 k-points): 47 s on 4 vCPUs (AMD EPYC).", "r²SCAN single point, 241 runs: from 11 s (35 atoms, 40 k-points) to 47 s (70 atoms, 20 k-points) on 16 vCPUs, summing to 2.0 h.", "r²SCAN DFPT permittivity and Born charges with their ground state (35 atoms, 24 k-points, further k-points of its own for the field's response): 26 s on 16 vCPUs (AMD EPYC).", "phonopy, phonon spectrum and thermal properties from given force constants (35 atoms): 20 s on 4 vCPUs (AMD EPYC).", "phonopy, phonon spectrum and thermal properties from given force constants (35 atoms): 3.6 min on 1 vCPU (Intel Xeon).", "phonopy, phonon density of states from given force constants (35 atoms): 82 s on 1 vCPU (Intel Xeon).", "phonopy, phonon dispersion from given force constants (35 atoms): 3 s on 1 vCPU (Intel Xeon).", "Together these used 33 vCPU-hours."]}}